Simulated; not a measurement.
{"series": "Single impacts of Ar at 50 eV on Si(100), along the normal, aimed at a point 0.1 Å from the highest atom", "what_changes": "the surface's ending or coverage, and with it the atoms at the aim", "about": "These values are gathered from the members' own records, and the series may have further members that aren't given here. A pair of members is compared in the methods that have both. The methods disagree on it if two put it in opposite orders, each by more than any stated margin, and it's otherwise too close to tell if one is within that margin. Signs are counted likewise. A percentage is null where the mean size is within the margin. Agreement between methods doesn't show that they're right.", "quantities": [{"quantity": "the share of its energy that the projectile takes away, in %", "methods_and_checks": ["Each value is from one trajectory of a neutral atom into a slab at rest, by Born–Oppenheimer dynamics in VASP in the functional that is named. It hasn't been checked against measurements. The periodic cells are small, which can change what leaves and the damage. Such cells were tested against much larger ones with Ar, on a learned potential. Where either cell lost an atom off its top, both lost as many in about 70%. The counts of broken bonds differed by 28% of their mean. Bonds are judged by distance."], "members": [{"member": "Si(100)-(2×1), with one Br on each dimer atom", "note": "In r²SCAN: The Ar is reflected, and keeps 8.21 eV (16.4% of its energy). Nothing else leaves within 607 fs. Once relaxed, atoms of the slab that have moved by over 1 Å: 6 Si and 2 Br (the deepest began 5.3 Å beneath the host's top), of which 5 took a like atom's place. The furthest move is 6.43 Å. Bonds between its remaining atoms that are broken: 15 Si–Si and 1 Si–Br. New ones: 14 Si–Si and 2 Si–Br (2.29 to 2.48 Å).", "r²SCAN": 16.4}, {"member": "Si(100)-(2×1), with one Cl on each dimer atom", "note": "In r²SCAN: The Ar is reflected, and keeps 0.47 eV (0.9% of its energy). Nothing else leaves within 530 fs. Once relaxed, atoms of the slab that have moved by over 1 Å: 4 Si and 2 Cl (the deepest began 4.0 Å beneath the host's top), of which 1 took a like atom's place. The furthest move is 7.16 Å. Bonds between its remaining atoms that are broken: 7 Si–Si and 1 Si–Cl. New ones: 7 Si–Si and 2 Si–Cl (2.16 to 2.66 Å). Its own record lists a doubt.", "r²SCAN": 0.9}, {"member": "Si(100)-(2×1), with one F on each dimer atom", "note": "In r²SCAN: The Ar is reflected, and keeps 0.54 eV (1.1% of its energy). Nothing else leaves within 580 fs. Once relaxed, atoms of the slab that have moved by over 1 Å: 2 Si and 2 F (the deepest began 3.8 Å beneath the host's top). The furthest move is 14.61 Å. Bonds between its remaining atoms that are broken: 7 Si–Si and 1 Si–F. New ones: 12 Si–Si and 2 Si–F (1.65 to 2.65 Å). Its own record lists a doubt.", "r²SCAN": 1.1}, {"member": "bare Si(100), with buckled dimers (p(2×2)), after adding 10.2 Cl per nm²", "note": "It's left out, since the projectile would probably have been hit again, had it not been taken out of the cell. In r²SCAN: Knocked off the top: SiCl₂. Its own record lists a doubt."}, {"member": "bare Si(100), with buckled dimers (p(2×2)), after adding 13.5 F per nm²", "note": "In r²SCAN: The Ar is reflected, and keeps 1.33 eV (2.7% of its energy). Nothing else leaves within 530 fs. The impact reaches the slab's back, so the slab wasn't relaxed. Its own record lists a doubt.", "r²SCAN": 2.7}]}, {"quantity": "the projectile's greatest depth beneath the top layer of Si atoms, in Å", "methods_and_checks": ["Each value is from one trajectory of a neutral atom into a slab at rest, by Born–Oppenheimer dynamics in VASP in the functional that is named. It hasn't been checked against measurements. That layer's height is the one above which the slab at rest has about one such atom per 30 Å²."], "members": [{"member": "Si(100)-(2×1), with one Br on each dimer atom", "note": "Its highest Si, which is bonded to 3 Si and 1 Br, lies 0.0 Å above that layer, and its highest atom of any kind 2.1 Å.", "r²SCAN": -3.27}, {"member": "Si(100)-(2×1), with one Cl on each dimer atom", "note": "Its highest Si, which is bonded to 3 Si and 1 Cl, lies 0.0 Å above that layer, and its highest atom of any kind 1.9 Å. Its own record lists a doubt.", "r²SCAN": -2.83}, {"member": "Si(100)-(2×1), with one F on each dimer atom", "note": "Its highest Si, which is bonded to 3 Si and 1 F, lies 0.0 Å above that layer, and its highest atom of any kind 1.5 Å. Its own record lists a doubt.", "r²SCAN": -0.82}, {"member": "bare Si(100), with buckled dimers (p(2×2)), after adding 10.2 Cl per nm²", "note": "Its highest Si, which is bonded to 1 Si and 3 Cl, lies 2.8 Å above that layer, and its highest atom of any kind 3.8 Å. Its own record lists a doubt.", "r²SCAN": -4.52}, {"member": "bare Si(100), with buckled dimers (p(2×2)), after adding 13.5 F per nm²", "note": "Its highest Si, which is bonded to 2 Si and 2 F, lies 0.2 Å above that layer, and its highest atom of any kind 1.2 Å. Its own record lists a doubt.", "r²SCAN": 0.08}]}, {"quantity": "the greatest kinetic energy of any of the slab's atoms, in eV", "methods_and_checks": ["Each value is from one trajectory of a neutral atom into a slab at rest, by Born–Oppenheimer dynamics in VASP in the functional that is named. It hasn't been checked against measurements."], "members": [{"member": "Si(100)-(2×1), with one Br on each dimer atom", "r²SCAN": 33.93}, {"member": "Si(100)-(2×1), with one Cl on each dimer atom", "note": "Its own record lists a doubt.", "r²SCAN": 29.53}, {"member": "Si(100)-(2×1), with one F on each dimer atom", "note": "Its own record lists a doubt.", "r²SCAN": 25.75}, {"member": "bare Si(100), with buckled dimers (p(2×2)), after adding 10.2 Cl per nm²", "note": "Its own record lists a doubt.", "r²SCAN": 44.42}, {"member": "bare Si(100), with buckled dimers (p(2×2)), after adding 13.5 F per nm²", "note": "Its own record lists a doubt.", "r²SCAN": 38.18}]}, {"quantity": "the potential energy at the step with the greatest force on the projectile, in eV", "methods_and_checks": ["Single points in VASP on structures from one r²SCAN trajectory for each member, counted from the slab at rest and the projectile far away. All the methods share those structures, and what an impact leaves is partly chance, so their agreement doesn't make a jump between members a trend. No such energy has been checked against a measurement."], "members": [{"member": "Si(100)-(2×1), with one Br on each dimer atom", "r²SCAN": 34.94, "r²SCAN+rVV10": 34.82, "PBEsol": 33.77, "RPBE": 35.04}, {"member": "Si(100)-(2×1), with one Cl on each dimer atom", "note": "Its own record lists a doubt.", "r²SCAN": 26.52, "r²SCAN+rVV10": 26.39, "PBEsol": 25.39, "RPBE": 26.5}, {"member": "Si(100)-(2×1), with one F on each dimer atom", "note": "Its own record lists a doubt.", "r²SCAN": 22.13, "r²SCAN+rVV10": 21.99, "PBEsol": 21.24, "RPBE": 22.4}, {"member": "bare Si(100), with buckled dimers (p(2×2)), after adding 10.2 Cl per nm²", "note": "Its own record lists a doubt.", "r²SCAN": 24.75, "r²SCAN+rVV10": 24.62, "PBEsol": 23.57, "RPBE": 24.71}, {"member": "bare Si(100), with buckled dimers (p(2×2)), after adding 13.5 F per nm²", "note": "Its own record lists a doubt.", "r²SCAN": 19.14, "r²SCAN+rVV10": 19.01, "PBEsol": 18.28, "RPBE": 19.4}], "agreement": {"margin": 0.2, "all methods": {"on_each_member's_sign": {"agree": 5, "disagree": 0}, "on_each_pair's_order": {"agree": 10, "disagree": 0}}, "r²SCAN+rVV10 against r²SCAN": {"on_each_member's_sign": {"agree": 5, "disagree": 0}, "on_each_pair's_order": {"agree": 10, "disagree": 0}, "mean_difference": -0.13, "mean_absolute_difference_as_percent_of_the_mean_size": 0.5, "mean_absolute_difference_in_changes_between_members_as_percent_of_their_mean_size": 0.1}, "PBEsol against r²SCAN": {"on_each_member's_sign": {"agree": 5, "disagree": 0}, "on_each_pair's_order": {"agree": 10, "disagree": 0}, "mean_difference": -1.05, "mean_absolute_difference_as_percent_of_the_mean_size": 4.1, "mean_absolute_difference_in_changes_between_members_as_percent_of_their_mean_size": 2.6}, "RPBE against r²SCAN": {"on_each_member's_sign": {"agree": 5, "disagree": 0}, "on_each_pair's_order": {"agree": 10, "disagree": 0}, "mean_difference": 0.114, "mean_absolute_difference_as_percent_of_the_mean_size": 0.5, "mean_absolute_difference_in_changes_between_members_as_percent_of_their_mean_size": 2.5}}}, {"quantity": "the lasting energy of the relaxed slab and of all that left it, in eV", "methods_and_checks": ["Single points in VASP on structures from one r²SCAN trajectory for each member, counted from the slab at rest and the projectile far away. All the methods share those structures, and what an impact leaves is partly chance, so their agreement doesn't make a jump between members a trend. No such energy has been checked against a measurement. The periodic cells are small, which can change what leaves and the damage. Such cells were tested against much larger ones with Ar, on a learned potential. Where either cell lost an atom off its top, both lost as many in about 70%. The counts of broken bonds differed by 28% of their mean. Bonds are judged by distance."], "members": [{"member": "Si(100)-(2×1), with one Br on each dimer atom", "note": "One k-point couples the damage to its periodic images, so each method's value includes +0.41 eV, by which a shifted 2×2 mesh changes r²SCAN's on the same structures.", "r²SCAN": 7.02, "r²SCAN+rVV10": 6.88, "PBEsol": 5.9, "RPBE": 6.74}, {"member": "Si(100)-(2×1), with one Cl on each dimer atom", "note": "One k-point couples the damage to its periodic images, so each method's value includes +0.82 eV, by which a shifted 2×2 mesh changes r²SCAN's on the same structures. Its own record lists a doubt.", "r²SCAN": 10.71, "r²SCAN+rVV10": 10.5, "PBEsol": 8.72, "RPBE": 9.92}, {"member": "Si(100)-(2×1), with one F on each dimer atom", "note": "One k-point couples the damage to its periodic images, so each method's value includes +1.10 eV, by which a shifted 2×2 mesh changes r²SCAN's on the same structures. Its own record lists a doubt.", "r²SCAN": 16.95, "r²SCAN+rVV10": 16.73, "PBEsol": 14.34, "RPBE": 15.48}, {"member": "bare Si(100), with buckled dimers (p(2×2)), after adding 10.2 Cl per nm²", "note": "One k-point couples the damage to its periodic images, so each method's value includes +0.51 eV, by which a shifted 2×2 mesh changes r²SCAN's on the same structures. Its own record lists a doubt.", "r²SCAN": 7.22, "r²SCAN+rVV10": 7.52, "PBEsol": 6.25, "RPBE": 5.8}, {"member": "bare Si(100), with buckled dimers (p(2×2)), after adding 13.5 F per nm²", "note": "The impact reaches the slab's back, so the slab wasn't relaxed. Its own record lists a doubt."}], "agreement": {"margin": 0.3, "all methods": {"on_each_member's_sign": {"agree": 4, "disagree": 0}, "on_each_pair's_order": {"agree": 5, "disagree": 1}}, "r²SCAN+rVV10 against r²SCAN": {"on_each_member's_sign": {"agree": 4, "disagree": 0}, "on_each_pair's_order": {"agree": 5, "disagree": 0, "too_close_to_tell": 1}, "mean_difference": -0.0675, "mean_absolute_difference_as_percent_of_the_mean_size": 2.1, "mean_absolute_difference_in_changes_between_members_as_percent_of_their_mean_size": 4.9}, "PBEsol against r²SCAN": {"on_each_member's_sign": {"agree": 4, "disagree": 0}, "on_each_pair's_order": {"agree": 5, "disagree": 0, "too_close_to_tell": 1}, "mean_difference": -1.67, "mean_absolute_difference_as_percent_of_the_mean_size": 16.0, "mean_absolute_difference_in_changes_between_members_as_percent_of_their_mean_size": 17.4}, "RPBE against r²SCAN": {"on_each_member's_sign": {"agree": 4, "disagree": 0}, "on_each_pair's_order": {"agree": 5, "disagree": 0, "too_close_to_tell": 1}, "mean_difference": -0.99, "mean_absolute_difference_as_percent_of_the_mean_size": 9.5, "mean_absolute_difference_in_changes_between_members_as_percent_of_their_mean_size": 12.6}}}]}